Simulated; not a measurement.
{"formula": "Hf2Ni3Au", "space_group": "P4mm", "property": "Bader charges", "method": {"name": "r²SCAN, with Bader's analysis of the density", "program": "our DFT code", "known_error": "In our tests on over 100 crystals, our DFT code's and VASP's mean charges of an element differed by 0.01 e in the median, and by about 0.3 e at most, in perchlorates, where our DFT code's match a calculation with all the electrons."}, "notes": ["Sites are numbered by element in the order of the structure's list, and are given only where an element's atoms differ by 0.05 e or more.", "A Bader charge is not an oxidation state: in a salt it's usually smaller, and in an alloy it also counts how the atoms share the space.", "Our own script averages the atoms' charges, and gives any maximum of the density on a bond between two like atoms of a non-metal or metalloid to those atoms.", "Electrons between the atoms, as in an electride, count as an atom's unless the density has a maximum there.", "The values leave out spin–orbit coupling."], "caution": "The crystal's structure or ground state is in some doubt; see the notes after the results.", "values": {"mean_charges_e": {"Hf": 1.61, "Ni": -0.71, "Au": -1.08}, "charges_of_unlike_sites_e": {"Hf1": 1.65, "Hf2": 1.57, "Ni1": -0.57, "Ni2": -0.77, "Ni3": -0.8}, "mean_basin_volumes_Å3": {"Hf": 12.9, "Ni": 14.6, "Au": 20.7}}, "structure": {"cell": {"a": 3.292, "c": 8.32}, "sites": [["Hf", "1a", 0, 0, 0], ["Hf", "1b", 0.5, 0.5, 0.5331], ["Ni", "1a", 0, 0, 0.3732], ["Ni", "1a", 0, 0, 0.6896], ["Ni", "1b", 0.5, 0.5, 0.8518], ["Au", "1b", 0.5, 0.5, 0.1935]], "relaxed_in": "r²SCAN", "starting_structure": "a guess, made by putting other elements into a known structure and scaling its cell"}, "ground_state": {"method": "r²SCAN", "program": "our DFT code", "energy_above_hull_meV_per_atom": 81, "magnetic_order": "none"}, "notes_on_the_results": {"notes": ["The remaining notes are on the crystal's structure and ground state.", "The crystal's relaxation moved far from the starting structure."]}, "run_times": {"this_property": ["Our DFT code, r²SCAN single point with Bader charges (6 atoms, 968 k-points): 50 s on 4 vCPUs (AMD EPYC)."]}}